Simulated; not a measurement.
{"title": "Diffusion of C through Fe, as an interstitial", "series": ["C in elemental metals, between the sites", "Light impurities in Fe, between the sites"], "method": "Plane-wave PAW DFT in VASP 6.6.1, in a neutral periodic cell of the ideal crystal, of fixed size, with no spin–orbit coupling. The crystal is treated as wholly ferromagnetic, even above its Curie point, and RPBE leads since r²SCAN overstates such metals' magnetism. No other magnetic order was tried. The learned potentials PET-OMat-S 1.0 and PET-MAD-S 1.6 proposed structures and shaped the optimiser's steps, and give none of the values. PET-MAD-S 1.6 found no usable interstitial path here. RPBE relaxed them with quicker settings: a coarse 2×2×2 k-mesh, a smearing of 0.2 eV, a cutoff of 400 eV, and softer PAW datasets, some with fewer semicore shells. Those also gave the guest's force constants, by central differences with the host held still. Its final energies are single points at 500 eV, with the recommended or harder datasets, on a 5×5×5 mesh in the coarse mesh's density (Harris's energy), extrapolated from a smearing of 0.1 eV to none. For those each structure was given any symmetry that it had within 0.1 Å, and stretched to those datasets' lattice, which was relaxed at 800 eV. r²SCAN and PBEsol gave single points at those structures on the coarse mesh, stretched to each one's own lattice, and take RPBE's correction for the mesh and its force constants. Each relaxed its own gases and elements.", "search": "Between them the potentials found 6 forms and tried 24 paths. RPBE's runs on those that could matter numbered 2 for single points, 1 for relaxations and 1 for searches for saddles. Each new saddle that converged was followed down to its ends. Twenty random cases were searched again, harder and from another seed but with the same potentials. They gave no path that was over 0.02 eV (1%) lower. The guest may push out a host atom that stays near, but the crystal has no other defect. In a real film, grain boundaries are often much faster than the lattice.", "definitions": "A migration barrier is the highest saddle of the lowest path found on which the guest can travel without end in those directions, over its lowest form. Directions are on the conventional cell's three axes. The diffusivity is a lone interstitial's, from harmonic transition-state theory for each hop found, summed over the crystal's network of them. It counts only the guest's own vibrations, and leaves out the host's, tunnelling, recrossing, expansion, melting and changes of phase. The theory fails where a barrier is under a few kT, and an error of 0.1 eV is 0.75 decades at 400 °C. The activation energy and D₀ are those of the tangent to ln D against 1/kT. The permeability is the interstitials' steady flux times a film's thickness, with 1 bar of each named gas on one side and no guest on the other. It assumes a dilute solution, surfaces in equilibrium with the gases, and that no compound of the guest forms, so under a reactive gas it's only a coefficient, to be scaled down to the guest's real activity. A relaxation volume is the defect's swelling of the crystal at a fixed shape: the rise in the cell's pressure times its volume, over the bulk modulus for an even scaling of the perfect crystal. A free crystal's can differ much where the crystal is anisotropic or its atoms shift under pressure, and a small one even in sign. The strain energy is roughly what the even swelling would release, and hasn't been taken off.", "known_errors": "The main method was set against measurements of B, C, N or O in metals, few of which are the metals of chips: 17 activation energies were off by 11% on average (0.16 eV, at worst 0.59, and 8 too high), and their changes between hosts by 43%, with the right sign in 26 of the 27 large ones; 14 diffusivities were off by 1.3 decades on average (at worst 2.8, and 2 too high). That missed our marks for the diffusivities. Any other quantity here is unchecked. In tests, a still finer mesh moved barriers by up to 0.04 eV (3%) in eight cases, harder datasets at 600 eV by up to 0.01 eV (1%) in six, and a self-consistent density by as much in five. The fine mesh's own correction can be 0.2 eV (about 10%), so the path that the coarse one chose may not be quite the lowest. The cell's size wasn't tested. Relaxation volumes come from the coarse mesh, and were up to 12% off for five interstitials, and probably about 20% for copper's vacancy, though one doubtful test gave 50%. A hop that seemed to lie well under the highest had only one single point, which can miss its top.", "host": {"name": "Fe", "structure": "body-centred cubic", "space_group": "Im-3m (229)", "RPBE lattice constants, Å": [2.862, 2.862, 2.862], "RPBE bulk modulus, under a uniform stretch with no relaxation, GPa": 164, "supercell": "108 sites, about 12 Å or more from their images", "moment, μB per atom": {"RPBE": 2.27, "r²SCAN": 2.71, "PBEsol": 2.08}}, "traps": "In RPBE, a vacancy binds this guest by 0.46 eV. Such traps lower the effective diffusivity, but not the steady permeation by interstitials.", "values": {"migration barrier in all three dimensions, eV": {"static": {"RPBE": 0.9, "r²SCAN": 1.01, "PBEsol": 0.82}, "with zero-point energies": {"RPBE": 0.87, "r²SCAN": 0.98, "PBEsol": 0.79}}, "agreement": "RPBE, r²SCAN and PBEsol put the lowest static barrier from 0.82 to 1.01 eV, a spread of 21% of RPBE's value.", "diffusivity": {"log₁₀ D, with D in m²/s": {"100 °C": {"RPBE": -18.8, "r²SCAN": -20.3, "PBEsol": -17.8}, "400 °C": {"RPBE": -13.4, "r²SCAN": -14.3, "PBEsol": -12.9}, "800 °C": {"RPBE": -10.9, "r²SCAN": -11.5, "PBEsol": -10.6}}, "activation energy at 400 °C, eV": {"RPBE": 0.89, "r²SCAN": 1.0, "PBEsol": 0.81}, "log₁₀ D₀ at 400 °C, with D₀ in m²/s": {"RPBE": -6.8, "r²SCAN": -6.8, "PBEsol": -6.8}}, "log₁₀ of the permeability, in atoms m⁻¹ s⁻¹": {"under CH₄ and H₂": {"100 °C": {"RPBE": -5.5, "r²SCAN": -5.1, "PBEsol": -6.4}, "400 °C": {"RPBE": 9.4, "r²SCAN": 9.6, "PBEsol": 8.8}, "800 °C": {"RPBE": 16.5, "r²SCAN": 16.6, "PBEsol": 16.2}}}}, "the lowest form, in RPBE": {"form": "The guest lies 1.43 Å from the nearest site, which is one of Fe.", "guest's nearest atoms' distances, Å": {"Fe": [1.78, 1.78, 1.99, 1.99, 1.99, 1.99]}, "guest's Bader charge, e": -1.08, "guest's Bader volume, Å³": 8.1, "guest's moment, μB": -0.16, "change in the cell's moment, μB": -0.1, "quanta of the guest's vibrations, meV": [59, 59, 106], "relaxation volume, Å³": 11.1, "strain energy of the fixed cell, eV": 0.05, "atoms around the guest (x y z from it, Å)": "Fe 0.00 0.00 -1.78; Fe 0.00 0.00 1.78; Fe 1.41 -1.41 0.00; Fe -1.41 1.41 0.00; Fe -1.41 -1.41 0.00; Fe 1.41 1.41 0.00; Fe 2.86 0.00 1.46; Fe 0.00 2.86 1.46; Fe 0.00 -2.86 -1.46; Fe -2.86 0.00 -1.46; Fe 0.00 -2.86 1.46; Fe -2.86 0.00 1.46; Fe 2.86 0.00 -1.46; Fe 0.00 2.86 -1.46"}, "the highest saddle for travel in all three dimensions, in RPBE": {"on a hop in which": "the guest moves 1.43 Å", "form": "The guest lies 1.6 Å from the nearest site, which is one of Fe.", "guest's nearest atoms' distances, Å": {"Fe": [1.83, 1.83, 1.83, 1.83]}, "guest's Bader charge, e": -0.99, "guest's Bader volume, Å³": 8.4, "guest's moment, μB": -0.14, "change in the cell's moment, μB": -0.7, "quanta of the guest's vibrations across the path, meV": [82, 82], "relaxation volume, Å³": 11.0, "strain energy of the fixed cell, eV": 0.05, "atoms around the guest (x y z from it, Å)": "Fe 1.68 -0.72 0.00; Fe 0.00 0.72 1.68; Fe -1.68 -0.72 0.00; Fe 0.00 0.72 -1.68; Fe -1.40 2.07 0.00; Fe 0.00 -2.07 -1.40; Fe 0.00 -2.07 1.40; Fe 1.40 2.07 0.00; Fe -1.47 -0.72 -2.91; Fe -2.91 0.72 -1.47; Fe 1.47 -0.72 2.91; Fe -2.91 0.72 1.47; Fe -1.47 -0.72 2.91; Fe 2.91 0.72 -1.47; Fe 1.47 -0.72 -2.91; Fe 2.91 0.72 1.47"}, "path": {"about": "These hops can be repeated without end, with any steps between forms that differ by under 0.35 Å, which are taken to have no barrier and aren't listed. Energies here are RPBE's with the quicker settings, which can be 0.1 eV or more off, over form A, which is the lowest. A form with no energy wasn't fully relaxed in DFT, and its shape may be a learned potential's.", "forms": {"A": {"energy, eV": 0.0, "form": "The guest lies 1.43 Å from the nearest site, which is one of Fe.", "guest's nearest atoms' distances, Å": {"Fe": [1.78, 1.78, 1.99, 1.99, 1.99, 1.99]}}}, "hops": [{"from": "A", "to": "A", "in which": "the guest moves 1.43 Å", "top, eV": 0.85}]}, "run_times": ["a perfect crystal, relaxed in r²SCAN in VASP, 3 runs (1 to 2 atoms): 68 to 92 s each on 32 vCPUs (AMD EPYC, Intel Xeon).", "a perfect crystal, relaxed in PBEsol in VASP, 3 runs (1 to 2 atoms): 49 to 93 s each on 32 vCPUs (AMD EPYC).", "a perfect crystal, relaxed in RPBE in VASP, 4 runs (1 to 2 atoms): 35 to 100 s each on 32 vCPUs (AMD EPYC, Intel Xeon).", "a reference gas, relaxed in r²SCAN in VASP, with its vibrations, 2 runs (2 to 5 atoms): 197 to 443 s each on 16 vCPUs (AMD EPYC).", "a reference gas, relaxed in PBEsol in VASP, with its vibrations, 2 runs (2 to 5 atoms): 195 to 223 s each on 16 vCPUs (AMD EPYC).", "a reference gas, relaxed in RPBE in VASP, with its vibrations, 2 runs (2 to 5 atoms): 90 to 269 s each on 16 vCPUs (AMD EPYC, Intel Xeon).", "single points in RPBE in VASP, with Bader charges by critic2, and RPBE's levels on the fine mesh, 3 runs (108 to 109 atoms): 3,296 to 4,876 s each on 32 vCPUs (AMD EPYC).", "a r²SCAN single point in VASP, on the coarse mesh, 3 runs (108 to 109 atoms): 4,501 to 6,357 s each on 16 vCPUs (AMD EPYC).", "a PBEsol single point in VASP, on the coarse mesh, 3 runs (108 to 109 atoms): 2,928 to 3,038 s each on 16 vCPUs (AMD EPYC).", "a search for forms and paths with the learned potential PET-OMat-S 1.0, which only proposes structures (109 atoms): 749 s on 8 vCPUs (AMD EPYC).", "a search for forms and paths with the learned potential PET-MAD-S 1.6, which only proposes structures (109 atoms): 157 s on 8 vCPUs (AMD EPYC).", "the choice of the next runs, with any further paths from the learned potential PET-OMat-S 1.0, 3 runs: 2 to 4 s each on 4 vCPUs (AMD EPYC, Intel Xeon).", "a RPBE single point in VASP, to screen a proposed structure, 2 runs (109 atoms): 1,247 to 1,734 s each on 16 vCPUs (Intel Xeon).", "a RPBE relaxation in VASP, with the guest's force constants (109 atoms): 2,944 s on 32 vCPUs (AMD EPYC).", "a RPBE search for a saddle in VASP, with the guest's force constants and a descent to its ends (109 atoms): 6,182 s on 32 vCPUs (AMD EPYC)."]}